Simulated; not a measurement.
{"material": "amorphous Si₄₆La₄₁Ta₁₃ oxide", "family": "silicate, aluminate and oxynitride glasses", "design": {"Al": 0, "Mg": 0, "Sr": 0, "La": 41, "Y": 0, "Sc": 0, "Ta": 13, "Ti": 0, "nitrogen": 0}, "nominal_atomic_percent": {"Si": 16.08, "La": 14.34, "Ta": 4.54, "O": 65.03}, "method": "One small cell of this glass, which a learned potential quenched from the melt. r²SCAN in the DFT code relaxed the atoms without spin, in a cell whose volume the potential had set, and HSE06 was run on the result. A gap lies between a cell's highest filled and lowest empty levels at Γ, so tail and defect states count. The formation energy is from the elements' crystals and O₂ and N₂ molecules, with no correction. The quench is many orders of magnitude faster than any real melt's, and the glass has no hydrogen or pores, so a deposited film may be denser or lighter. This composition may crystallise or unmix when it is really melted.", "check_against_measurements": "None of these values has been checked against measurements.", "atoms_in_the_cell": {"La": 11, "O": 50, "Si": 13, "Ta": 3}, "shows_crystalline_order": false, "formation_energy_ev_per_atom": -3.258, "r2scan_gap_ev": 4.125, "hse06_gap_ev": 5.398, "relaxation": {"converged": true, "steps": 8, "energy_change_ev": -0.196, "largest_force_left_ev_per_angstrom": 0.034}, "structure_from_the_learned_potential": {"cubic_cell_side_angstrom": 10.428, "positions_angstrom": {"La": [[0.088, 1.99, 3.872], [4.178, 6.931, 8.053], [5.377, 3.096, 9.826], [0.373, 5.558, 6.421], [4.642, 6.654, 1.207], [9.701, 4.746, 0.467], [3.467, 2.812, 3.269], [6.552, 1.873, 5.411], [0.195, 8.149, 9.554], [8.435, 9.161, 5.626], [8.478, 0.753, 0.316]], "O": [[6.4, 4.514, 4.537], [10.002, 10.138, 3.686], [5.755, 2.317, 3.165], [6.62, 8.463, 8.581], [6.702, 9.765, 4.164], [0.797, 5.625, 9.134], [4.164, 2.101, 5.633], [6.275, 6.201, 6.806], [7.594, 6.853, 4.597], [9.217, 3.908, 6.362], [0.648, 1.6, 1.26], [0.695, 6.233, 1.525], [4.442, 9.885, 8.279], [4.465, 9.16, 2.567], [3.409, 2.279, 0.939], [8.656, 6.927, 10.101], [1.749, 3.05, 5.213], [3.414, 5.202, 9.679], [2.85, 6.12, 3.278], [3.861, 2.476, 8.321], [3.844, 8.346, 10.255], [9.302, 7.865, 3.016], [2.691, 0.612, 3.483], [2.14, 4.208, 7.538], [9.743, 10.194, 8.583], [6.886, 2.989, 7.502], [2.371, 0.347, 9.976], [9.367, 0.87, 6.132], [1.28, 3.994, 2.682], [1.482, 3.174, 9.882], [8.362, 4.758, 8.727], [5.395, 4.496, 1.671], [9.343, 2.302, 8.435], [1.247, 1.28, 7.357], [8.994, 7.286, 7.36], [6.821, 10.274, 1.556], [1.594, 8.832, 2.465], [2.834, 6.399, 6.085], [6.671, 10.325, 6.812], [7.686, 3.094, 0.886], [4.976, 6.733, 4.567], [6.515, 0.729, 9.374], [0.436, 6.006, 4.254], [9.908, 9.367, 1.012], [8.066, 5.499, 2.337], [3.014, 8.513, 4.56], [6.654, 7.77, 2.342], [5.938, 6.058, 9.495], [8.34, 2.722, 3.579], [2.202, 8.579, 8.402]], "Si": [[1.24, 5.608, 2.918], [2.03, 4.539, 9.147], [3.349, 6.929, 4.666], [10.373, 9.062, 2.533], [3.198, 9.523, 9.304], [10.062, 1.026, 7.602], [8.405, 3.486, 7.686], [6.101, 10.023, 8.3], [6.148, 9.393, 2.693], [1.973, 1.794, 0.34], [2.933, 9.483, 3.232], [7.966, 6.98, 2.983], [6.303, 5.985, 5.193]], "Ta": [[6.964, 3.683, 2.608], [7.552, 6.702, 8.605], [2.706, 2.435, 6.815]]}}, "structure_relaxed_by_dft": {"cubic_cell_side_angstrom": 10.428, "positions_angstrom": {"La": [[0.129, 1.976, 3.877], [4.177, 6.938, 8.02], [5.359, 2.995, 9.838], [0.402, 5.372, 6.337], [4.689, 6.579, 1.154], [9.727, 4.714, 0.464], [3.534, 2.889, 3.272], [6.58, 1.918, 5.472], [0.179, 8.149, 9.43], [8.41, 9.156, 5.62], [8.518, 0.733, 0.331]], "O": [[6.378, 4.51, 4.538], [9.964, 10.15, 3.611], [5.807, 2.283, 3.206], [6.681, 8.476, 8.594], [6.681, 9.778, 4.188], [0.812, 5.594, 9.115], [4.162, 2.158, 5.627], [6.335, 6.2, 6.8], [7.6, 6.855, 4.578], [9.07, 3.869, 6.321], [0.584, 1.584, 1.217], [0.722, 6.218, 1.505], [4.472, 9.88, 8.315], [4.448, 9.289, 2.583], [3.368, 2.237, 1.001], [8.646, 6.902, 10.134], [1.704, 3.184, 5.285], [3.426, 5.183, 9.687], [2.872, 6.103, 3.26], [3.811, 2.427, 8.341], [3.86, 8.334, 10.278], [9.296, 7.857, 2.968], [2.61, 0.657, 3.567], [2.196, 4.201, 7.548], [9.743, 10.215, 8.543], [6.833, 2.995, 7.607], [2.364, 0.331, 9.985], [9.332, 0.898, 6.112], [1.282, 3.983, 2.66], [1.494, 3.169, 9.899], [8.376, 4.789, 8.718], [5.334, 4.409, 1.702], [9.337, 2.327, 8.428], [1.226, 1.286, 7.306], [9.034, 7.329, 7.422], [6.844, 10.304, 1.592], [1.595, 8.885, 2.469], [2.832, 6.389, 6.062], [6.676, 10.344, 6.832], [7.673, 3.076, 0.897], [4.981, 6.739, 4.593], [6.539, 0.733, 9.386], [0.46, 6.014, 4.23], [9.935, 9.323, 0.945], [8.01, 5.501, 2.306], [3.012, 8.515, 4.553], [6.626, 7.797, 2.345], [5.925, 6.078, 9.506], [8.386, 2.767, 3.57], [2.245, 8.584, 8.399]], "Si": [[1.26, 5.595, 2.901], [2.049, 4.52, 9.156], [3.354, 6.931, 4.648], [10.366, 9.061, 2.482], [3.217, 9.515, 9.334], [10.038, 1.055, 7.575], [8.358, 3.496, 7.71], [6.129, 10.023, 8.32], [6.133, 9.428, 2.707], [1.949, 1.777, 0.36], [2.914, 9.54, 3.268], [7.948, 6.984, 2.956], [6.318, 5.985, 5.19]], "Ta": [[6.979, 3.647, 2.619], [7.588, 6.692, 8.632], [2.707, 2.433, 6.799]]}}, "run_times": ["a learned potential's quench at 7 K/ps in LAMMPS, 4 melts to a run, 4 runs (400 to 403 atoms): 4,229 to 4,302 s each on 4 vCPUs (AMD EPYC).", "a learned potential's quench of 6 small cells in LAMMPS (83 atoms): 186 s on 4 vCPUs (AMD EPYC).", "r²SCAN relaxation, 6 runs (77 to 83 atoms): 43 to 101 s each on 16 vCPUs (AMD EPYC, Intel Xeon).", "r²SCAN single point, 6 runs (77 to 83 atoms): 7 to 13 s each on 16 vCPUs (AMD EPYC, Intel Xeon).", "HSE06 single point, 6 runs (77 to 83 atoms): 16 to 62 s each on 16 vCPUs (AMD EPYC, Intel Xeon)."]}